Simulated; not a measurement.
{"series": "Ordered monolayers: R–SH → RS* + H*; bare Cu₂O(111); 2.15 molecules per nm²", "what_changes": "the tail", "about": "These values are gathered from the members' own records, and the series may have further members that aren't given here. A pair of members is compared in the methods that have both. The methods disagree on it if two put it in opposite orders, each by more than any stated margin, and it's otherwise too close to tell if one is within that margin. Signs are counted likewise. A percentage is null where the mean size is within the margin. Agreement between methods doesn't show that they're right.", "quantities": [{"quantity": "the energy of the equation, per molecule, in eV", "methods_and_checks": ["Plane-wave PAW DFT in VASP 6.6.1, at 0 K with no vibrations. rev-vdW-DF2 relaxed the structures, and r²SCAN+rVV10, optB88-vdW and BEEF-vdW are single points on those. These calculations missed our marks against measured monolayers, as their changes of work function are off by 69 to 87%, mostly too negative, and their energies are unchecked. A second, harder search of 55 random layers found a packing over 0.1 eV lower for 3 of them, by up to 0.3 eV (16%). It moved their changes of work function, which depend strongly on the packing, by about 0.14 eV (12%) on average, and by up to 1.6 eV."], "members": [{"member": "R = 1H,1H,2H,2H-perfluorohexyl", "note": "One of the face's O has moved by 2.6 Å under the layer, and the values include that change of the face.", "rev-vdW-DF2": -2.39, "r²SCAN+rVV10": -2.71, "optB88-vdW": -2.62, "BEEF-vdW": -2.09}, {"member": "R = pentafluorophenyl", "note": "Protons have made water of 1 of the face's own O in each cell, which stays in the layer. One of the face's O has moved by 4.5 Å under the layer, and the values include that change of the face.", "rev-vdW-DF2": -2.19, "r²SCAN+rVV10": -2.53, "optB88-vdW": -2.33, "BEEF-vdW": -1.81}, {"member": "R = 1H,1H,2H,2H-perfluorodecyl", "note": "Protons have made water of 1 of the face's own O in each cell, which stays in the layer. One of the face's O has moved by 2.9 Å under the layer, and the values include that change of the face.", "rev-vdW-DF2": -2.59, "r²SCAN+rVV10": -3.02, "optB88-vdW": -3.0, "BEEF-vdW": -2.32}, {"member": "R = 12,12,12-trifluorododecyl", "note": "Protons have made water of 1 of the face's own O in each cell, which stays in the layer. One of the face's O has moved by 3.1 Å under the layer, and the values include that change of the face.", "rev-vdW-DF2": -2.88, "r²SCAN+rVV10": -3.18, "optB88-vdW": -3.25, "BEEF-vdW": -2.32}], "agreement": {"margin": 0.1, "all methods": {"on_each_member's_sign": {"agree": 4, "disagree": 0}, "on_each_pair's_order": {"agree": 5, "disagree": 0, "too_close_to_tell": 1}}, "r²SCAN+rVV10 against rev-vdW-DF2": {"on_each_member's_sign": {"agree": 4, "disagree": 0}, "on_each_pair's_order": {"agree": 6, "disagree": 0}, "mean_difference": -0.348, "mean_absolute_difference_as_percent_of_the_mean_size": 13.8, "mean_absolute_difference_in_changes_between_members_as_percent_of_their_mean_size": 18.1}, "optB88-vdW against rev-vdW-DF2": {"on_each_member's_sign": {"agree": 4, "disagree": 0}, "on_each_pair's_order": {"agree": 6, "disagree": 0}, "mean_difference": -0.288, "mean_absolute_difference_as_percent_of_the_mean_size": 11.4, "mean_absolute_difference_in_changes_between_members_as_percent_of_their_mean_size": 41.9}, "BEEF-vdW against rev-vdW-DF2": {"on_each_member's_sign": {"agree": 4, "disagree": 0}, "on_each_pair's_order": {"agree": 5, "disagree": 0, "too_close_to_tell": 1}, "mean_difference": 0.378, "mean_absolute_difference_as_percent_of_the_mean_size": 15.0, "mean_absolute_difference_in_changes_between_members_as_percent_of_their_mean_size": 41.9}}}, {"quantity": "the change of work function, in eV", "methods_and_checks": ["Plane-wave PAW DFT in VASP 6.6.1, at 0 K with no vibrations. rev-vdW-DF2 relaxed the structures, and r²SCAN+rVV10, optB88-vdW and BEEF-vdW are single points on those. These calculations missed our marks against measured monolayers, as their changes of work function are off by 69 to 87%, mostly too negative, and their energies are unchecked. A second, harder search of 55 random layers found a packing over 0.1 eV lower for 3 of them, by up to 0.3 eV (16%). It moved their changes of work function, which depend strongly on the packing, by about 0.14 eV (12%) on average, and by up to 1.6 eV."], "members": [{"member": "R = 1H,1H,2H,2H-perfluorohexyl", "note": "One of the face's O has moved by 2.6 Å under the layer, and the values include that change of the face.", "rev-vdW-DF2": -0.12, "r²SCAN+rVV10": -0.1, "optB88-vdW": -0.12, "BEEF-vdW": -0.03}, {"member": "R = pentafluorophenyl", "note": "Protons have made water of 1 of the face's own O in each cell, which stays in the layer. One of the face's O has moved by 4.5 Å under the layer, and the values include that change of the face.", "rev-vdW-DF2": 0.05, "r²SCAN+rVV10": 0.06, "optB88-vdW": 0.06, "BEEF-vdW": 0.19}, {"member": "R = 1H,1H,2H,2H-perfluorodecyl", "note": "Protons have made water of 1 of the face's own O in each cell, which stays in the layer. One of the face's O has moved by 2.9 Å under the layer, and the values include that change of the face.", "rev-vdW-DF2": -0.6, "r²SCAN+rVV10": -0.59, "optB88-vdW": -0.6, "BEEF-vdW": -0.52}, {"member": "R = 12,12,12-trifluorododecyl", "note": "Protons have made water of 1 of the face's own O in each cell, which stays in the layer. One of the face's O has moved by 3.1 Å under the layer, and the values include that change of the face.", "rev-vdW-DF2": -0.31, "r²SCAN+rVV10": -0.3, "optB88-vdW": -0.32, "BEEF-vdW": -0.22}], "agreement": {"margin": 0.3, "all methods": {"on_each_member's_sign": {"agree": 1, "disagree": 0, "too_close_to_tell": 3}, "on_each_pair's_order": {"agree": 3, "disagree": 0, "too_close_to_tell": 3}}, "r²SCAN+rVV10 against rev-vdW-DF2": {"on_each_member's_sign": {"agree": 1, "disagree": 0, "too_close_to_tell": 3}, "on_each_pair's_order": {"agree": 3, "disagree": 0, "too_close_to_tell": 3}, "mean_difference": 0.0125, "mean_absolute_difference_as_percent_of_the_mean_size": null, "mean_absolute_difference_in_changes_between_members_as_percent_of_their_mean_size": 1.4}, "optB88-vdW against rev-vdW-DF2": {"on_each_member's_sign": {"agree": 2, "disagree": 0, "too_close_to_tell": 2}, "on_each_pair's_order": {"agree": 3, "disagree": 0, "too_close_to_tell": 3}, "mean_difference": 0.0, "mean_absolute_difference_as_percent_of_the_mean_size": null, "mean_absolute_difference_in_changes_between_members_as_percent_of_their_mean_size": 2.8}, "BEEF-vdW against rev-vdW-DF2": {"on_each_member's_sign": {"agree": 1, "disagree": 0, "too_close_to_tell": 3}, "on_each_pair's_order": {"agree": 3, "disagree": 0, "too_close_to_tell": 3}, "mean_difference": 0.1, "mean_absolute_difference_as_percent_of_the_mean_size": null, "mean_absolute_difference_in_changes_between_members_as_percent_of_their_mean_size": 8.4}}}]}